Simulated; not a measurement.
{"formula": "FrRbVS3", "space_group": "C2/m", "property": "band gap", "method": {"name": "HSE06, without phonons or spin–orbit coupling, but for the values that name the coupling", "program": "dft", "known_error": "We have no test on such crystals, and in our tests on other compounds of early transition metals HSE06 was usually wider than the measured gap, mostly an edge of absorption, by 0.4 to 1.0 eV."}, "notes": ["HSE06's band edges were sought on its k-mesh, at points where the ground state's bands lie at or near their edges, and where its own levels pointed to a narrower gap. So a place that symmetry doesn't fix is usually taken from those bands, and is only rough.", "The change that spin–orbit coupling makes to the gap is from HSE06 made self-consistent with it.", "Coordinates of k are in the reciprocal axes of the conventional cell.", "The remaining notes are on the crystal's structure and ground state.", "Nearly all the compounds of Fr from which the hull is built are copies of like elements' compounds, so a missing competing phase is likelier than usual."], "values": {"band_gap_eV": 2.04, "gap_type": "indirect", "valence_top_at": "zone-boundary point k = (0.5, 0.5, −0.5)", "conduction_bottom_at": "Γ", "least_direct_gap_eV": 2.15, "least_direct_gap_at": "near k = (0.03, 0.44, −0.05)", "band_gap_with_spin_orbit_eV": 2.04, "least_direct_gap_with_spin_orbit_eV": 2.15}, "structure": {"cell": {"a": 13.677, "b": 7.113, "c": 9.94, "beta": 127.9}, "sites": [["Fr", "4i", 0.2069, 0, 0.8194], ["Rb", "4i", 0.4207, 0, 0.6514], ["V", "4i", 0.1088, 0, 0.1681], ["S", "4g", 0, 0.2456, 0], ["S", "4i", 0.1132, 0, 0.3871], ["S", "4i", 0.2928, 0, 0.2402]], "relaxed_in": "r²SCAN+rVV10", "starting_structure": "a guess, made by putting other elements into another crystal's structure, with its cell estimated from like compounds, by learned potentials and a fit to DFT's volumes"}, "ground_state": {"method": "r²SCAN+rVV10", "program": "dft", "energy_above_hull_meV_per_atom": 0, "band_gap_eV": 0.89, "band_gap_with_spin_orbit_eV": 0.89, "magnetic_order": "none"}, "notes_on_the_results": {"notes": ["The remaining notes are on the crystal's structure and ground state.", "The crystal's relaxation began in space group P-1 with 12 atoms in the primitive cell, and ended within 0.03 Å of the higher symmetry of space group C2/m."]}, "run_times": {"this_property": ["HSE06 single point with band energies (12 atoms, 48 k-points, bands at 5 k-points): 46 s on 32 vCPUs (Intel Xeon).", "HSE06 single point with band energies (12 atoms, 12 k-points, bands at 2 k-points): 19 s on 16 vCPUs (Intel Xeon).", "HSE06+SOC single point with band energies (12 atoms, 12 k-points, bands at 2 k-points): 7.2 min on 32 vCPUs (AMD EPYC).", "Together these used 4.3 vCPU-hours."]}}